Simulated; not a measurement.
{"material": "P6₃mc ZnO(10-10) on P4/mbm RbAlF₄(100)", "family": "junctions of semiconductors and insulators", "design": {"substrate": "RbAlF4", "film": "ZnO", "fit": 1}, "method": "One abrupt interface between two stoichiometric slabs in vacuum, at 0 K, with the film strained to the substrate. Indices are on the axes of each space group's standard setting. Each crystal was relaxed beforehand in r²SCAN+rVV10 in VASP. The learned potential PET-MAD ranked its faces and endings, and with D3 chose the arrangement, and but for magnetic metals and some other magnets set the film's thinning and inner displacements and each slab's far face, which DFT holds as they are. r²SCAN+rVV10 in our DFT code (PAW, 480 eV, dipole correction) relaxed up to 6 Å on each side of the interface, and the same atoms of each slab alone, for up to three pairs of endings. The values are those of the pair with the highest work of separation less the cost of its two cuts, which is the potential's less what the bare slabs gain in DFT. Band edges are those of the unstrained bulk crystals in HSE06, plus any spin–orbit shift from r²SCAN in VASP, lined up by the atoms' potentials in each slab's middle, and followed to the interface along any field there.", "check_against_measurements": {"summary": "The valence offsets were compared with published measurements on 103 pairs, whatever face was measured, and the conduction offsets on 40, many of them derived from measured gaps. They were 0.91 and 0.93 eV off (root mean square). Half of the valence offsets were within 0.38 eV, but 19 missed by over 1 eV, and the worst by 3.9 eV. Sorted afterwards, those with a face that is said to be made neutral by a partly filled plane, or with a warning of a field, did no better than predicting no change, and those with a gap of over 6 eV were about 1.2 eV off. The work and the dipole are unchecked. About a fifth of the library was added after this comparison: most of its magnets, ordered alloys and semimetals, every crystal of over 24 atoms, and those with Pr, Nd or a noble gas.", "properties": {"valence offset": {"bar": "missed, with a mean error in a change of 0.92 eV, against a bar of 0.35 and 1.76 for predicting no change", "least_change_taken_as_resolved": "0.95 eV"}, "conduction offset": {"bar": "missed, with a mean error in a change of 0.70 eV, against a bar of 0.35 and 1.42 for predicting no change", "least_change_taken_as_resolved": "0.95 eV"}}}, "warnings": ["Nothing tests how far the two crystals would react in time, or whether this interface could be grown. Other faces, endings or oxygen contents can give very different values."], "substrate": {"formula": "RbAlF4", "space_group": "P4/mbm", "lattice_lengths_A": [5.074, 5.074, 6.233], "face": "(100)", "cells_in_the_ending": 1, "outer_planes_before_relaxing": "F, RbAlF₂ at 1.0 Å, F at 2.0 Å, F at 2.5 Å", "on_the_relaxed_bare_face": "each element's outermost atom lies at a depth of 0.0 Å for F, 0.5 Å for Rb and 1.0 Å for Al", "hse06_gap_eV": 9.66, "r2scan_rvv10_gap_without_spin_orbit_coupling_eV": 8.23, "spin_orbit_coupling_included": true, "bare_ionisation_energy_eV": 9.73, "bare_electron_affinity_eV": 0.07}, "film": {"formula": "ZnO", "space_group": "P6_3mc", "lattice_lengths_A": [3.232, 3.232, 5.202], "face": "(10-10)", "cells_in_the_ending": 1, "outer_planes_before_relaxing": "ZnO, ZnO at 0.9 Å, ZnO at 2.8 Å", "on_the_relaxed_bare_face": "each element's outermost atom lies at a depth of 0.0 Å for O and 0.3 Å for Zn", "note": "The lattice lengths are the unstrained crystal's, and the bare levels the strained film's.", "hse06_gap_eV": 2.52, "r2scan_rvv10_gap_without_spin_orbit_coupling_eV": 1.19, "spin_orbit_coupling_included": true, "bare_ionisation_energy_eV": 7.17, "bare_electron_affinity_eV": 4.65}, "fit": "2 cells of ZnO(10-10) on 1 of RbAlF₄(100), with [0001] along [010], in 31.6 Å² and 112 atoms; the film is strained by −2.5% and −3.6% in the plane and +3.6% along its normal", "values": {"valence_offset_eV": 2.41, "conduction_offset_eV": -4.73, "work_of_separation_J_per_m2": 0.87, "shortest_distance_across_A": 1.9, "interface_dipole_eV": -0.16, "alignment": "straddling (type I), with the lower conduction edge in ZnO and the higher valence edge in ZnO"}, "standard_errors": {}, "definitions": {"valence_offset_eV": "The film's valence edge less the substrate's.", "conduction_offset_eV": "The film's conduction edge less the substrate's.", "work_of_separation_J_per_m2": "The energy to part the interface into two relaxed slabs, with the film still strained.", "shortest_distance_across_A": "The shortest distance between an atom of the substrate and one of the film.", "interface_dipole_eV": "How far joining raises the film's levels against the substrate's, from where a common vacuum level puts them."}, "search": ["the learned potential PET-MAD, with D3's dispersion, relaxed 32 placings of 2 pairs of endings, and has a work of separation of 0.88 J/m² for this one", "RbAlF₄ ends, before relaxing and in one cell of its face, in F, RbAlF₂ at 1.0 Å, F at 2.0 Å, F at 2.5 Å", "ZnO ends, before relaxing and in one cell of its face, in ZnO, ZnO at 0.9 Å, ZnO at 2.8 Å"], "other_endings": ["in the same DFT with RbAlF₄ ending in F, RbAlF₂ at 1.5 Å, F at 2.5 Å, which ranks 0.13 J/m² behind: valence offset +3.81 eV, conduction offset −3.33 eV, dipole +1.10 eV and work of separation 0.79 J/m², with a bare ionisation energy of 9.88 eV for RbAlF₄ and Zn–F nearest across (its joined cell's furthest atom, of Rb, moved 0.67 Å)"], "bonding": "shortest distance across 1.90 Å (Zn–F, the film's atom first); contacts within 1.17 times their covalent radii and 0.7 Å of both atoms' shortest: Zn–F 3.2 per nm² at 1.90 Å, O–Al 3.2 per nm² at 2.03 Å, O–Rb 3.2 per nm² at 3.01 Å, Zn–Rb 3.2 per nm² at 3.08 Å", "structure": {"cell_A": [[5.074, 0.0, 0.0], [0.0, 6.233, 0.0], [0.0, 0.0, 56.0]], "symbols": "F Rb Al F F F F Rb Al F F F F Rb Al F F F F Rb Al F F F F Rb Al F F F F Rb Al F F F F Rb Al F F F F Rb Al F F F Zn O Zn O Zn O Zn O Zn O Zn O Zn O Zn O Zn O Zn O Zn O Zn O Zn O Zn O Zn O Zn O Zn O Zn O Zn O Zn O Zn O Zn O Zn O Zn O Zn O Zn O Zn O Zn O Zn O Zn O Zn O Zn O", "substrate_atoms": 48, "positions_from_the_learned_potential_A": [[3.98, 0.01, 6.82], [4.86, 3.13, 7.38], [2.6, 0.0, 7.86], [2.24, 1.67, 7.54], [2.24, 4.57, 7.54], [1.03, 0.0, 8.85], [3.51, 0.0, 9.38], [2.48, 3.12, 10.25], [0.01, 0.0, 10.36], [5.04, 4.47, 10.32], [5.04, 1.76, 10.33], [1.52, 0.0, 11.38], [4.06, 6.23, 11.88], [0.0, 3.12, 12.9], [2.54, 0.0, 12.9], [2.54, 1.76, 12.9], [2.54, 4.47, 12.9], [1.02, 0.0, 13.92], [3.56, 0.0, 14.42], [2.54, 3.12, 15.44], [0.0, 0.0, 15.44], [0.0, 4.47, 15.44], [0.0, 1.76, 15.44], [1.52, 0.0, 16.46], [4.05, 0.0, 16.96], [0.0, 3.12, 17.98], [2.54, 0.0, 17.98], [2.54, 1.76, 17.98], [2.54, 4.47, 17.98], [1.02, 0.0, 19.0], [3.56, 0.0, 19.49], [2.54, 3.12, 20.51], [0.0, 0.0, 20.51], [0.0, 4.47, 20.51], [0.0, 1.76, 20.51], [1.53, 0.03, 21.53], [4.05, 6.21, 22.04], [0.0, 3.19, 23.06], [2.53, 6.2, 23.09], [2.6, 1.72, 23.14], [2.5, 4.44, 22.98], [0.97, 6.21, 24.02], [3.54, 5.99, 24.65], [2.55, 3.2, 25.47], [0.01, 0.1, 25.66], [0.25, 4.61, 25.82], [4.81, 1.79, 25.4], [1.63, 0.54, 26.34], [0.0, 0.1, 48.83], [1.8, 0.09, 49.18], [2.34, 1.65, 48.23], [4.28, 1.65, 48.08], [4.89, 1.65, 46.2], [1.76, 1.65, 46.29], [2.32, 0.09, 45.26], [4.28, 0.09, 45.21], [4.87, 0.09, 43.36], [1.76, 0.09, 43.37], [2.34, 1.64, 42.34], [4.3, 1.65, 42.33], [4.87, 1.65, 40.47], [1.76, 1.65, 40.48], [2.34, 0.09, 39.44], [4.3, 0.09, 39.43], [4.87, 0.09, 37.57], [1.76, 0.09, 37.58], [2.34, 1.64, 36.54], [4.3, 1.65, 36.53], [4.87, 1.65, 34.67], [1.76, 1.65, 34.68], [2.34, 0.09, 33.65], [4.3, 0.09, 33.63], [4.84, 0.08, 31.75], [1.72, 0.08, 31.83], [2.35, 4.8, 30.82], [4.3, 4.78, 30.66], [4.88, 1.59, 28.75], [1.72, 1.54, 29.02], [2.52, 0.1, 27.98], [4.37, 0.1, 27.54], [0.0, 3.21, 48.83], [1.8, 3.21, 49.18], [2.34, 4.77, 48.23], [4.28, 4.77, 48.08], [4.89, 4.77, 46.2], [1.76, 4.76, 46.29], [2.32, 3.21, 45.26], [4.28, 3.21, 45.21], [4.87, 3.2, 43.36], [1.76, 3.2, 43.37], [2.34, 4.76, 42.34], [4.3, 4.76, 42.33], [4.87, 4.76, 40.47], [1.76, 4.76, 40.48], [2.34, 3.2, 39.44], [4.3, 3.21, 39.43], [4.87, 3.2, 37.57], [1.76, 3.2, 37.58], [2.34, 4.76, 36.54], [4.3, 4.76, 36.53], [4.87, 4.76, 34.67], [1.76, 4.76, 34.68], [2.34, 3.2, 33.65], [4.3, 3.21, 33.63], [4.84, 3.22, 31.73], [1.74, 3.22, 31.79], [2.35, 1.62, 30.88], [4.3, 1.63, 30.7], [4.88, 4.8, 28.68], [1.73, 4.86, 28.94], [2.45, 3.19, 28.54], [4.2, 3.18, 27.99]], "relaxed_positions_A": [[3.98, 0.01, 6.82], [4.86, 3.13, 7.38], [2.6, 0.0, 7.86], [2.24, 1.67, 7.54], [2.24, 4.57, 7.54], [1.03, 0.0, 8.85], [3.51, 0.0, 9.38], [2.48, 3.12, 10.25], [0.01, 0.0, 10.36], [5.04, 4.47, 10.32], [5.04, 1.76, 10.33], [1.52, 0.0, 11.38], [4.06, 6.23, 11.88], [0.0, 3.12, 12.9], [2.54, 0.0, 12.9], [2.54, 1.76, 12.9], [2.54, 4.47, 12.9], [1.02, 0.0, 13.92], [3.56, 0.0, 14.42], [2.54, 3.12, 15.44], [0.0, 0.0, 15.44], [0.0, 4.47, 15.44], [0.0, 1.76, 15.44], [1.52, 0.0, 16.46], [4.05, 0.0, 16.96], [0.0, 3.12, 17.98], [2.54, 0.0, 17.98], [2.54, 1.76, 17.98], [2.54, 4.47, 17.98], [1.02, 0.0, 19.0], [3.56, 0.0, 19.49], [2.54, 3.12, 20.51], [0.0, 0.0, 20.51], [0.0, 4.47, 20.51], [0.0, 1.76, 20.51], [1.53, 0.03, 21.53], [4.06, 6.22, 22.05], [0.01, 3.16, 23.02], [2.53, 6.2, 23.07], [2.59, 1.71, 23.15], [2.51, 4.44, 22.96], [0.98, 6.19, 24.02], [3.54, 5.97, 24.65], [2.57, 3.22, 25.43], [0.01, 0.1, 25.63], [0.28, 4.63, 25.85], [4.8, 1.79, 25.36], [1.62, 0.59, 26.34], [0.0, 0.1, 48.82], [1.8, 0.1, 49.17], [2.34, 1.66, 48.22], [4.28, 1.66, 48.07], [4.89, 1.66, 46.19], [1.76, 1.65, 46.28], [2.32, 0.09, 45.24], [4.28, 0.1, 45.2], [4.87, 0.09, 43.35], [1.76, 0.09, 43.36], [2.34, 1.65, 42.33], [4.3, 1.65, 42.32], [4.87, 1.65, 40.45], [1.76, 1.65, 40.46], [2.34, 0.09, 39.43], [4.3, 0.1, 39.42], [4.87, 0.09, 37.56], [1.76, 0.09, 37.57], [2.34, 1.65, 36.53], [4.3, 1.65, 36.52], [4.87, 1.65, 34.66], [1.76, 1.65, 34.67], [2.34, 0.09, 33.63], [4.3, 0.1, 33.62], [4.84, 0.08, 31.74], [1.72, 0.08, 31.82], [2.34, 4.8, 30.8], [4.29, 4.79, 30.64], [4.86, 1.58, 28.75], [1.71, 1.52, 29.03], [2.5, 0.09, 27.95], [4.36, 0.11, 27.52], [0.0, 3.22, 48.82], [1.8, 3.22, 49.17], [2.34, 4.77, 48.22], [4.28, 4.78, 48.07], [4.89, 4.77, 46.19], [1.76, 4.77, 46.28], [2.32, 3.21, 45.24], [4.28, 3.21, 45.2], [4.87, 3.21, 43.35], [1.76, 3.21, 43.36], [2.34, 4.77, 42.33], [4.3, 4.77, 42.32], [4.87, 4.77, 40.45], [1.76, 4.77, 40.46], [2.34, 3.21, 39.43], [4.3, 3.21, 39.42], [4.87, 3.21, 37.56], [1.76, 3.21, 37.57], [2.34, 4.77, 36.53], [4.3, 4.77, 36.52], [4.87, 4.77, 34.66], [1.76, 4.77, 34.67], [2.34, 3.21, 33.63], [4.3, 3.21, 33.62], [4.84, 3.23, 31.71], [1.74, 3.23, 31.78], [2.35, 1.62, 30.87], [4.29, 1.63, 30.7], [4.86, 4.8, 28.64], [1.71, 4.85, 28.92], [2.42, 3.17, 28.5], [4.18, 3.17, 27.98]], "largest_force_eV_per_A": 0.061}, "run_times": ["structure search with the learned potential PET-MAD and D3 (112 atoms): 280 s on 16 vCPUs (AMD EPYC).", "r²SCAN+rVV10 potentials and edges of a bulk crystal in our DFT code, 2 runs (4 to 12 atoms): 4 to 7 s each on 16 vCPUs (AMD EPYC).", "HSE06 band edges of a bulk crystal in our DFT code, 2 runs (4 to 12 atoms): 9 to 13 s each on 16 vCPUs (AMD EPYC, Intel Xeon).", "r²SCAN+rVV10 relaxation of a slab in our DFT code, 5 runs (48 to 112 atoms): 38 to 539 s each on 16 vCPUs (AMD EPYC, Intel Xeon).", "r²SCAN+rVV10 single point of a slab in our DFT code, 5 runs (48 to 112 atoms): 21 to 75 s each on 16 vCPUs (AMD EPYC)."]}